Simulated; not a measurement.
{"material": "F-43m ZnS(100) on Cmce Bi₂TeO₆(010)", "family": "junctions of semiconductors and insulators", "design": {"substrate": "Bi2TeO6", "film": "ZnS", "fit": 1}, "method": "One abrupt interface between two stoichiometric slabs in vacuum, at 0 K, with the film strained to the substrate. Indices are on the axes of each space group's standard setting. Each crystal was relaxed beforehand in r²SCAN+rVV10 in VASP. The learned potential PET-MAD ranked its faces and endings, and with D3 chose the arrangement, and but for magnetic metals and some other magnets set the film's thinning and inner displacements and each slab's far face, which DFT holds as they are. r²SCAN+rVV10 in our DFT code (PAW, 480 eV, dipole correction) relaxed up to 6 Å on each side of the interface, and the same atoms of each slab alone, for up to three pairs of endings. The values are those of the pair with the highest work of separation less the cost of its two cuts, which is the potential's less what the bare slabs gain in DFT. Band edges are those of the unstrained bulk crystals in HSE06, plus any spin–orbit shift from r²SCAN in VASP, lined up by the atoms' potentials in each slab's middle, and followed to the interface along any field there.", "check_against_measurements": {"summary": "The valence offsets were compared with published measurements on 103 pairs, whatever face was measured, and the conduction offsets on 40, many of them derived from measured gaps. They were 0.91 and 0.93 eV off (root mean square). Half of the valence offsets were within 0.38 eV, but 19 missed by over 1 eV, and the worst by 3.9 eV. Sorted afterwards, those with a face that is said to be made neutral by a partly filled plane, or with a warning of a field, did no better than predicting no change, and those with a gap of over 6 eV were about 1.2 eV off. The work and the dipole are unchecked. About a fifth of the library was added after this comparison: most of its magnets, ordered alloys and semimetals, every crystal of over 24 atoms, and those with Pr, Nd or a noble gas.", "properties": {"valence offset": {"bar": "missed, with a mean error in a change of 0.92 eV, against a bar of 0.35 and 1.76 for predicting no change", "least_change_taken_as_resolved": "0.95 eV"}, "conduction offset": {"bar": "missed, with a mean error in a change of 0.70 eV, against a bar of 0.35 and 1.42 for predicting no change", "least_change_taken_as_resolved": "0.95 eV"}}}, "known_limit": "Our DFT code often warns that a k-mesh, which is shifted off Γ, lacks the crystal's symmetry. For 107 bulk crystals with that warning, the HSE06 gaps were within 0.1 eV of VASP's. Its effect on the slabs is untested.", "warnings": ["Nothing tests how far the two crystals would react in time, or whether this interface could be grown. Other faces, endings or oxygen contents can give very different values."], "caution": "Some of these results are doubtful; see the notes after them.", "substrate": {"formula": "Bi2TeO6", "space_group": "Cmce", "lattice_lengths_A": [5.362, 16.491, 5.373], "face": "(010)", "cells_in_the_ending": 1, "outer_planes_before_relaxing": "O₂, Bi₂ at 1.3 Å, O₂ at 2.3 Å (the cut goes through a plane of O₄, and leaves it partly filled, with O₂)", "on_the_relaxed_bare_face": "each element's outermost atom lies at a depth of 0.0 Å for O, 1.0 Å for Bi and 4.1 Å for Te", "hse06_gap_eV": 2.97, "r2scan_rvv10_gap_without_spin_orbit_coupling_eV": 2.15, "spin_orbit_coupling_included": true, "bare_ionisation_energy_eV": 8.22, "bare_electron_affinity_eV": 5.26}, "film": {"formula": "ZnS", "space_group": "F-43m", "lattice_lengths_A": [5.37, 5.37, 5.37], "face": "(100)", "cells_in_the_ending": 2, "outer_planes_before_relaxing": "S, Zn₂ at 1.3 Å, S₂ at 2.7 Å", "on_the_relaxed_bare_face": "each element's outermost atom lies at a depth of 0.0 Å for S and 1.6 Å for Zn", "note": "The lattice lengths are the unstrained crystal's, and the bare levels the strained film's.", "hse06_gap_eV": 3.4, "r2scan_rvv10_gap_without_spin_orbit_coupling_eV": 2.7, "spin_orbit_coupling_included": true, "bare_ionisation_energy_eV": 8.08, "bare_electron_affinity_eV": 4.67}, "fit": "2 cells of ZnS(100) on 1 of Bi₂TeO₆(010), with [001] along [100], in 28.8 Å² and 82 atoms; the film is strained by +0.1% and −0.2% in the plane and +0.1% along its normal", "values": {"valence_offset_eV": 1.72, "conduction_offset_eV": 2.15, "work_of_separation_J_per_m2": 1.64, "shortest_distance_across_A": 2.0, "interface_dipole_eV": 1.57, "alignment": "staggered (type II), with the lower conduction edge in Bi₂TeO₆ and the higher valence edge in ZnS"}, "standard_errors": {}, "definitions": {"valence_offset_eV": "The film's valence edge less the substrate's.", "conduction_offset_eV": "The film's conduction edge less the substrate's.", "work_of_separation_J_per_m2": "The energy to part the interface into two relaxed slabs, with the film still strained.", "shortest_distance_across_A": "The shortest distance between an atom of the substrate and one of the film.", "interface_dipole_eV": "How far joining raises the film's levels against the substrate's, from where a common vacuum level puts them."}, "search": ["the learned potential PET-MAD, with D3's dispersion, relaxed 32 placings of 2 pairs of endings, and has a work of separation of 1.64 J/m² for this one", "Bi₂TeO₆ ends, before relaxing and in one cell of its face, in O₂, Bi₂ at 1.3 Å, O₂ at 2.3 Å (the cut goes through a plane of O₄, and leaves it partly filled, with O₂)", "ZnS(100) is made neutral by a partly filled outer plane, and ends, before relaxing and in 2 cells of its face, in S, Zn₂ at 1.3 Å, S₂ at 2.7 Å"], "other_endings": ["in the same DFT with ZnS ending in Zn, S₂ at 1.3 Å, Zn₂ at 2.7 Å, which ranks 0.17 J/m² behind: valence offset +1.30 eV, conduction offset +1.74 eV, dipole −0.61 eV and work of separation 1.17 J/m², with a bare ionisation energy of 6.32 eV for ZnS and Zn–O nearest across (its joined cell's furthest atom, of Bi, moved 1.43 Å; less sure, for a rearranged joined cell)"], "bonding": "shortest distance across 2.00 Å (Zn–O, the film's atom first); contacts within 1.17 times their covalent radii and 0.7 Å of both atoms' shortest: Zn–O 10.4 per nm² at 2.00–2.12 Å, S–Bi 6.9 per nm² at 2.63–2.70 Å", "structure": {"cell_A": [[5.362, 0.0, 0.0], [0.0, 5.373, 0.0], [0.0, 0.0, 57.6]], "symbols": "O O Bi Bi O O O O Te Te O O O O Bi Bi O O O O Bi Bi O O O O Te Te O O O O Bi Bi O O O O Bi Bi O O O O Te Te O O O O Bi Bi O O S Zn Zn S S Zn Zn S S Zn Zn S S Zn Zn S S Zn Zn S S Zn Zn S S Zn Zn S", "substrate_atoms": 54, "positions_from_the_learned_potential_A": [[3.95, 1.72, 6.82], [1.27, 0.97, 6.82], [2.91, 0.31, 7.87], [0.22, 2.38, 7.88], [2.53, 2.12, 9.14], [5.21, 0.56, 9.14], [4.23, 3.77, 10.46], [1.54, 4.29, 10.46], [2.64, 2.68, 10.95], [5.32, 0.0, 10.95], [1.06, 1.59, 11.41], [3.74, 1.1, 11.42], [2.68, 3.08, 12.79], [5.36, 4.98, 12.79], [2.68, 5.32, 13.8], [5.36, 2.74, 13.8], [1.34, 4.03, 15.07], [4.02, 4.03, 15.07], [1.34, 1.34, 15.11], [4.02, 1.34, 15.11], [0.0, 0.05, 16.37], [2.68, 2.63, 16.37], [5.36, 2.29, 17.39], [2.68, 0.39, 17.39], [1.34, 4.03, 18.77], [4.02, 4.03, 18.77], [5.36, 2.69, 19.21], [2.68, 0.0, 19.21], [4.02, 1.34, 19.65], [1.34, 1.34, 19.65], [5.36, 3.08, 21.03], [2.68, 4.98, 21.03], [5.36, 5.32, 22.05], [2.68, 2.74, 22.05], [4.02, 4.03, 23.31], [1.34, 4.03, 23.31], [4.02, 1.34, 23.35], [1.34, 1.34, 23.35], [2.68, 0.05, 24.62], [0.0, 2.63, 24.62], [2.68, 2.29, 25.63], [5.36, 0.39, 25.63], [4.33, 3.76, 27.13], [1.64, 4.3, 27.06], [2.71, 2.68, 27.47], [0.04, 0.01, 27.47], [1.11, 1.61, 27.91], [3.8, 1.06, 27.92], [2.73, 3.12, 29.3], [0.22, 4.94, 29.33], [2.37, 5.14, 30.41], [5.1, 2.8, 30.46], [1.28, 3.77, 31.47], [3.83, 3.88, 31.94], [3.6, 1.19, 50.78], [2.59, 2.22, 49.17], [4.63, 0.17, 49.18], [3.61, 3.88, 47.91], [0.93, 1.19, 47.91], [2.25, 5.2, 46.56], [4.96, 2.55, 46.55], [3.61, 1.19, 45.23], [0.93, 3.88, 45.2], [2.27, 2.53, 43.87], [4.95, 5.22, 43.87], [3.61, 3.88, 42.53], [0.93, 1.19, 42.53], [2.27, 5.22, 41.18], [4.95, 2.53, 41.18], [3.61, 1.19, 39.84], [0.93, 3.88, 39.84], [2.27, 2.53, 38.49], [4.95, 5.22, 38.49], [3.61, 3.88, 37.15], [0.92, 1.19, 37.19], [2.28, 5.29, 35.81], [4.93, 2.46, 35.8], [3.58, 1.21, 34.39], [0.97, 3.85, 34.6], [2.33, 2.82, 32.99], [4.89, 4.98, 33.23], [0.86, 1.14, 32.17]], "relaxed_positions_A": [[3.95, 1.72, 6.82], [1.27, 0.97, 6.82], [2.91, 0.31, 7.87], [0.22, 2.38, 7.88], [2.53, 2.12, 9.14], [5.21, 0.56, 9.14], [4.23, 3.77, 10.46], [1.54, 4.29, 10.46], [2.64, 2.68, 10.95], [5.32, 0.0, 10.95], [1.06, 1.59, 11.41], [3.74, 1.1, 11.42], [2.68, 3.08, 12.79], [5.36, 4.98, 12.79], [2.68, 5.32, 13.8], [5.36, 2.74, 13.8], [1.34, 4.03, 15.07], [4.02, 4.03, 15.07], [1.34, 1.34, 15.11], [4.02, 1.34, 15.11], [0.0, 0.05, 16.37], [2.68, 2.63, 16.37], [5.36, 2.29, 17.39], [2.68, 0.39, 17.39], [1.34, 4.03, 18.77], [4.02, 4.03, 18.77], [5.36, 2.69, 19.21], [2.68, 0.0, 19.21], [4.02, 1.34, 19.65], [1.34, 1.34, 19.65], [5.36, 3.08, 21.03], [2.68, 4.98, 21.03], [5.36, 5.32, 22.05], [2.68, 2.74, 22.05], [4.02, 4.03, 23.31], [1.34, 4.03, 23.31], [4.02, 1.34, 23.35], [1.34, 1.34, 23.35], [2.68, 0.05, 24.62], [0.0, 2.63, 24.62], [2.68, 2.29, 25.63], [5.36, 0.39, 25.63], [4.32, 3.77, 27.1], [1.62, 4.28, 27.03], [2.71, 2.68, 27.46], [0.04, 0.01, 27.46], [1.12, 1.61, 27.88], [3.8, 1.07, 27.9], [2.72, 3.11, 29.28], [0.22, 4.95, 29.3], [2.34, 5.13, 30.39], [5.06, 2.79, 30.49], [1.28, 3.75, 31.44], [3.81, 3.88, 31.95], [3.59, 1.19, 50.81], [2.57, 2.22, 49.2], [4.62, 0.17, 49.21], [3.6, 3.88, 47.94], [0.91, 1.19, 47.94], [2.24, 5.2, 46.59], [4.95, 2.55, 46.58], [3.6, 1.19, 45.26], [0.92, 3.88, 45.23], [2.26, 2.53, 43.9], [4.94, 5.22, 43.9], [3.6, 3.88, 42.56], [0.92, 1.19, 42.56], [2.26, 5.22, 41.21], [4.94, 2.53, 41.21], [3.6, 1.19, 39.87], [0.92, 3.88, 39.87], [2.26, 2.53, 38.52], [4.94, 5.22, 38.52], [3.6, 3.88, 37.16], [0.91, 1.19, 37.21], [2.27, 5.29, 35.84], [4.92, 2.46, 35.83], [3.56, 1.22, 34.4], [0.95, 3.85, 34.61], [2.32, 2.82, 33.01], [4.86, 4.98, 33.25], [0.85, 1.13, 32.17]], "largest_force_eV_per_A": 0.01}, "notes_on_the_results": {"warnings": ["The slab of Bi₂TeO₆ carries a field, by which its levels are put 0.22 eV lower at the interface than in its middle. The values are less sure for that.", "Bi₂TeO₆'s bare levels, and so the dipole, are those of its partly filled plane, and may be far from a real surface's. So may the line-up, where the crystals hardly bond.", "The slab of ZnS carries a field, by which its levels are put 0.15 eV higher at the interface than in its middle. The values are less sure for that.", "ZnS's bare levels, and so the dipole, are those of its partly filled plane, and may be far from a real surface's. So may the line-up, where the crystals hardly bond."]}, "run_times": ["structure search with the learned potential PET-MAD and D3 (82 atoms): 228 s on 16 vCPUs (Intel Xeon).", "r²SCAN+rVV10 potentials and edges of a bulk crystal in our DFT code, 2 runs (2 to 18 atoms): 4 to 8 s each on 16 vCPUs (AMD EPYC).", "HSE06 band edges of a bulk crystal in our DFT code, 2 runs (2 to 18 atoms): 9 to 26 s each on 16 vCPUs (Intel Xeon).", "r²SCAN+rVV10 relaxation of a slab in our DFT code, 5 runs (28 to 82 atoms): 31 to 305 s each on 16 vCPUs (AMD EPYC, Intel Xeon).", "r²SCAN+rVV10 single point of a slab in our DFT code, 5 runs (28 to 82 atoms): 22 to 66 s each on 16 vCPUs (AMD EPYC, Intel Xeon)."]}